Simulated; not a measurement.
{"material": "P6₃/mmc NiSb(10-11) on P-4m2 AlGaAs₂(001) [zincblende (100)]", "family": "metals on semiconductors and insulators", "design": {"substrate": "AlGaAs2", "film": "NiSb", "fit": 1}, "method": "One abrupt interface between two stoichiometric slabs in vacuum, at 0 K, with the film strained to the substrate. Indices are on the axes of each space group's standard setting. Each crystal was relaxed beforehand in r²SCAN+rVV10 in VASP. The learned potential PET-MAD ranked its faces and endings, and with D3 chose the arrangement, and but for magnetic metals and some other magnets set the film's thinning and inner displacements and each slab's far face, which DFT holds as they are. r²SCAN+rVV10 in our DFT code (PAW, 480 eV, dipole correction) relaxed up to 6 Å on each side of the interface, and the same atoms of each slab alone, for up to three pairs of endings. The values are those of the pair with the highest work of separation less the cost of its two cuts, which is the potential's less what the bare slabs gain in DFT. Band edges are those of the unstrained bulk crystals in HSE06, plus any spin–orbit shift from r²SCAN in VASP, lined up by the atoms' potentials in each slab's middle, and followed to the interface along any field there.", "check_against_measurements": {"summary": "The barriers were compared with published measurements on 249 pairs, whatever face was measured and with a pair's two barriers related by its measured gap, and were 0.45 eV off for electrons and 0.53 for holes (root mean square), with the largest misses on wide gaps. Their differences between two substrates under one metal beat predicting none, though for electrons only narrowly without the gaps of over 5 eV, but those between two metals on one substrate didn't: they were 0.44 eV off against 0.38, though 70% of those measured at 0.2 eV or more had the right sign. The works were compared with those of 62 pairs, mostly from liquid drops on ceramics or glass and then raised by 28% (the median by which the solid metals' calculated surface energies exceed their liquids' measured surface tensions), and were 0.76 J/m² too high on average, most of all on nitrides, SiC and diamond, and their differences were worse than predicting none (1.04 against 0.54 J/m²). The dipole is unchecked. Where two metals' barriers were calculated to differ by 0.65 eV or more, the measured difference was typically a third of that, so a ranking of metals is the calculation's, and may not hold in real contacts. The 25 electron barriers that were calculated at 0.6 eV or less, with 1.5 eV or more for holes, were 0.5 eV too low on average. About a fifth of the library was added after this comparison: most of its magnets, ordered alloys and semimetals, every crystal of over 24 atoms, and those with Pr, Nd or a noble gas. Eleven electron barriers with those metals, seven of them Cr's, were then 0.77 eV off, or 0.43 without Cr on BN, which was 2.2 eV too low. Three more were stopped unfinished.", "properties": {"electron barrier": {"bar": "missed, with an error in a change of substrate of 0.63 eV, against a bar of 0.40 and 1.31 for predicting no change", "least_change_taken_as_resolved": "0.65 eV"}, "hole barrier": {"bar": "missed, with an error in a change of substrate of 0.80 eV, against a bar of 0.40 and 1.71 for predicting no change", "least_change_taken_as_resolved": "0.8 eV"}}, "failed": {"a barrier's change between two metals on one substrate": "an error of 0.44 eV, against a bar of 0.40 and 0.38 for predicting no change", "work of separation": "an error in a change of 1.04 J/m², against a bar of 0.45 and 0.54 for predicting no change"}}, "warnings": ["Under this face, AlGaAs₂'s ordered cell has planes with unlike shares of Ga and Al, where a random alloy's are alike. So its bare levels and the values belong to this ordering and ending, and needn't be the alloy's.", "AlGaAs₂ is a small ordered cell, which stands for a crystal whose mixed atoms are usually disordered. Its gap and band edges may differ from a random one's by a few tenths of an eV.", "Nothing tests how far the two crystals would react in time, or whether this interface could be grown. Other faces, endings or oxygen contents can give very different values."], "caution": "Some of these results are doubtful; see the notes after them.", "substrate": {"formula": "AlGaAs2", "space_group": "P-4m2", "lattice_lengths_A": [3.996, 3.996, 5.672], "face": "(001)", "cells_in_the_ending": 2, "outer_planes_before_relaxing": "Ga, As₂ at 1.4 Å, Al₂ at 2.8 Å", "on_the_relaxed_bare_face": "each element's outermost atom lies at a depth of 0.0 Å for Ga, 0.1 Å for As and 1.6 Å for Al", "hse06_gap_eV": 1.75, "r2scan_rvv10_gap_without_spin_orbit_coupling_eV": 1.46, "spin_orbit_coupling_included": true, "bare_ionisation_energy_eV": 5.21, "bare_electron_affinity_eV": 3.46}, "film": {"formula": "NiSb", "space_group": "P6_3/mmc", "lattice_lengths_A": [3.915, 3.915, 5.102], "face": "(10-11)", "cells_in_the_ending": 1, "outer_planes_before_relaxing": "Ni, NiSb at 1.3 Å, Sb at 1.6 Å, Ni at 2.8 Å", "on_the_relaxed_bare_face": "each element's outermost atom lies at a depth of 0.0 Å for Ni and 0.8 Å for Sb", "note": "The lattice lengths are the unstrained crystal's, and the bare levels the strained film's.", "bare_work_function_eV": 4.45}, "fit": "4 cells of NiSb(10-11) on 6 of AlGaAs₂(001), with [1-210] along [010], in 95.8 Å² and 176 atoms; the film is strained by +2.1% and −2.1% in the plane and +0.2% along its normal", "values": {"electron_barrier_eV": 0.84, "hole_barrier_eV": 0.91, "work_of_separation_J_per_m2": 1.48, "shortest_distance_across_A": 2.31, "interface_dipole_eV": 0.15}, "standard_errors": {}, "definitions": {"electron_barrier_eV": "The substrate's conduction edge less the Fermi level.", "hole_barrier_eV": "The Fermi level less the substrate's valence edge.", "work_of_separation_J_per_m2": "The energy to part the interface into two relaxed slabs, with the film still strained.", "shortest_distance_across_A": "The shortest distance between an atom of the substrate and one of the film.", "interface_dipole_eV": "How far joining raises the film's levels against the substrate's, from where a common vacuum level puts them."}, "search": ["the learned potential PET-MAD, with D3's dispersion, relaxed 32 placings of 2 pairs of endings, and has a work of separation of 1.58 J/m² for this one", "AlGaAs₂(001) is made neutral by a partly filled outer plane, and ends, before relaxing and in 2 cells of its face, in Ga, As₂ at 1.4 Å, Al₂ at 2.8 Å", "NiSb ends, before relaxing and in one cell of its face, in Ni, NiSb at 1.3 Å, Sb at 1.6 Å, Ni at 2.8 Å", "AlGaAs₂'s indices are on its ordered cell's axes, and its (001) is the (100) face of its parent zincblende"], "other_endings": ["in the same DFT with NiSb ending in NiSb, Sb at 0.5 Å, Ni at 1.6 Å, NiSb at 2.9 Å, which ranks 0.68 J/m² behind: electron barrier 1.07 eV, hole barrier 0.68 eV, dipole +0.16 eV and work of separation 0.79 J/m², with a bare work function of 4.69 eV for NiSb and Ni–Ga nearest across (its joined cell's furthest atom, of Ga, moved 1.19 Å; less sure, for a rearranged bare slab)"], "bonding": "shortest distance across 2.31 Å (Ni–Ga, the film's atom first); contacts within 1.17 times their covalent radii and 0.7 Å of both atoms' shortest: Ni–Ga 6.3 per nm² at 2.31–2.53 Å, Ni–As 10.4 per nm² at 2.37–2.57 Å, Ni–Al 2.1 per nm² at 2.50–2.76 Å, Sb–Ga 3.1 per nm² at 2.88–2.96 Å, Sb–As 1.0 per nm² at 2.88 Å", "structure": {"cell_A": [[0.0, 7.992, 0.0], [-11.988, -3.996, 0.0], [0.0, 0.0, 48.0]], "symbols": "Ga As As Al Al As As Ga Ga As As Al Al As As Ga Ga As As Al Al As As Ga Ga As As Al Al As As Ga Ga As As Al Al As As Ga Ga As As Al Al As As Ga Ga As As Al Al As As Ga Ga As As Al Al As As Ga Ga As As Al Al As As Ga Ga As As Al Al As As Ga Ga As As Al Al As As Ga Ga As As Al Al As As Ga Sb Ni Sb Ni Sb Ni Sb Ni Sb Ni Sb Ni Sb Ni Sb Ni Sb Ni Sb Ni Sb Ni Sb Ni Sb Ni Sb Ni Sb Ni Sb Ni Sb Ni Sb Ni Sb Ni Sb Ni Sb Ni Sb Ni Sb Ni Sb Ni Sb Ni Sb Ni Sb Ni Sb Ni Sb Ni Sb Ni Sb Ni Sb Ni Sb Ni Sb Ni Sb Ni Sb Ni Sb Ni Sb Ni Sb Ni Sb Ni", "substrate_atoms": 96, "positions_from_the_learned_potential_A": [[-7.99, -0.0, 6.8], [-7.99, -2.28, 6.86], [-7.99, 2.28, 6.85], [-9.99, -2.0, 8.35], [-9.99, 1.99, 8.35], [-5.99, 3.99, 9.78], [-10.0, 3.99, 9.79], [-7.99, 0.0, 11.2], [-7.99, 4.0, 11.2], [-7.99, -2.0, 12.62], [-7.99, 2.0, 12.62], [-9.99, -2.0, 14.03], [-9.99, 2.0, 14.03], [-5.99, 4.0, 15.45], [-9.99, 4.0, 15.45], [-7.99, 0.0, 16.87], [-7.99, 4.0, 16.87], [-7.99, -2.0, 18.29], [-7.99, 2.0, 18.29], [-9.99, -2.0, 19.71], [-9.99, 2.0, 19.71], [-5.99, 4.0, 21.12], [-9.99, 4.0, 21.12], [-7.99, -0.03, 22.56], [-8.0, 4.0, 22.55], [-8.05, -2.03, 24.03], [-7.98, 1.99, 23.97], [-10.05, -1.98, 25.48], [-9.91, 1.94, 25.45], [-5.16, 4.04, 26.7], [-10.08, 3.96, 26.88], [-7.66, 3.96, 27.35], [-0.0, 7.99, 6.8], [-11.99, 1.71, 6.86], [-0.0, 2.28, 6.85], [-2.0, 5.99, 8.35], [-2.0, 1.99, 8.35], [-9.98, -0.0, 9.78], [-2.0, 3.99, 9.79], [0.0, 0.0, 11.2], [0.0, 4.0, 11.2], [0.0, 5.99, 12.62], [0.0, 2.0, 12.62], [-2.0, 5.99, 14.03], [-2.0, 2.0, 14.03], [-9.99, 0.0, 15.45], [-2.0, 4.0, 15.45], [0.0, 0.0, 16.87], [0.0, 4.0, 16.87], [0.0, 5.99, 18.29], [0.0, 2.0, 18.29], [-2.0, 5.99, 19.71], [-2.0, 2.0, 19.71], [-9.99, 0.0, 21.12], [-2.0, 4.0, 21.12], [-11.98, -3.98, 22.54], [-11.97, 0.03, 22.52], [-11.95, 2.0, 23.98], [-11.92, -1.96, 23.92], [-2.1, 6.07, 25.22], [-1.92, 2.13, 25.24], [-10.07, -0.06, 27.02], [-2.11, 4.05, 26.74], [-0.1, 5.67, 27.04], [-4.0, 4.0, 6.8], [-4.0, 1.71, 6.86], [-4.0, 6.28, 6.85], [-6.0, 2.0, 8.35], [-5.99, 5.99, 8.35], [-1.99, -0.0, 9.78], [-6.0, -0.0, 9.79], [-4.0, 4.0, 11.2], [-4.0, 0.0, 11.2], [-4.0, 2.0, 12.62], [-4.0, 5.99, 12.62], [-5.99, 2.0, 14.03], [-5.99, 5.99, 14.03], [-2.0, 0.0, 15.45], [-5.99, 0.0, 15.45], [-4.0, 4.0, 16.87], [-4.0, 0.0, 16.87], [-4.0, 2.0, 18.29], [-4.0, 5.99, 18.29], [-5.99, 2.0, 19.71], [-5.99, 5.99, 19.71], [-2.0, 0.0, 21.12], [-5.99, 0.0, 21.12], [-4.01, 3.98, 22.53], [-4.0, 0.03, 22.5], [-4.01, 1.99, 23.97], [-4.08, 6.01, 23.88], [-6.01, 1.98, 25.4], [-6.02, 5.97, 25.37], [-1.87, 0.11, 26.58], [-6.31, -0.09, 26.84], [-4.07, 0.74, 27.52], [-0.9, -0.26, 41.2], [-5.3, -0.26, 40.75], [-3.77, 5.73, 40.77], [-1.47, 5.73, 39.54], [-5.17, -0.26, 38.3], [-3.54, 5.73, 38.13], [-1.87, -0.26, 37.95], [-5.61, 5.73, 36.7], [-3.33, 5.73, 35.53], [-1.69, -0.26, 35.31], [-6.04, -0.26, 35.09], [-3.76, -0.26, 33.89], [-1.46, -0.28, 32.74], [-5.86, -0.28, 32.55], [-4.2, 5.73, 32.33], [-1.9, 5.67, 31.16], [-5.6, -0.37, 29.98], [-3.99, 5.69, 29.8], [-2.31, -0.32, 29.61], [-6.09, 5.74, 28.15], [-0.9, 3.73, 41.2], [-5.3, 3.73, 40.75], [-3.77, 1.73, 40.77], [-1.47, 1.73, 39.54], [-5.17, 3.73, 38.3], [-3.54, 1.74, 38.13], [-1.87, 3.73, 37.95], [-5.61, 1.74, 36.7], [-3.33, 1.74, 35.53], [-1.69, 3.73, 35.31], [-6.04, 3.73, 35.09], [-3.76, 3.73, 33.89], [-1.46, 3.7, 32.73], [-5.86, 3.75, 32.52], [-4.23, 1.74, 32.29], [-1.94, 1.69, 31.15], [-5.6, 3.75, 29.92], [-4.04, 1.67, 29.69], [-2.39, 3.67, 29.54], [-6.09, 2.15, 27.91], [-6.9, -2.26, 41.2], [-11.29, -2.26, 40.75], [-9.76, 3.73, 40.77], [-7.46, 3.73, 39.54], [-11.16, -2.26, 38.3], [-9.54, 3.73, 38.13], [-7.87, -2.26, 37.95], [-11.6, 3.73, 36.7], [-9.32, 3.73, 35.53], [-7.68, -2.26, 35.31], [-0.04, 1.73, 35.09], [-9.76, -2.26, 33.89], [-7.51, -2.24, 32.69], [-11.79, -2.27, 32.42], [-10.19, 3.74, 32.21], [-7.93, 3.78, 31.07], [-11.64, -2.25, 29.79], [-9.96, 3.78, 29.46], [-8.31, -2.19, 29.47], [-0.18, 7.72, 28.2], [-6.9, 1.74, 41.2], [-11.29, 1.73, 40.75], [-9.76, -0.26, 40.77], [-7.46, -0.26, 39.54], [-11.16, 1.74, 38.3], [-9.54, -0.26, 38.13], [-7.87, 1.73, 37.95], [-11.6, -0.26, 36.7], [-9.32, -0.26, 35.53], [-7.68, 1.73, 35.31], [-0.04, 5.73, 35.09], [-9.76, 1.73, 33.89], [-7.5, 1.76, 32.69], [-11.81, 1.73, 32.49], [-10.18, -0.26, 32.19], [-7.9, -0.19, 31.04], [-11.58, 1.76, 29.91], [-9.92, -0.19, 29.41], [-8.24, 1.8, 29.4], [-0.21, 3.72, 28.27]], "relaxed_positions_A": [[-7.99, -0.0, 6.8], [-7.99, -2.28, 6.86], [-7.99, 2.28, 6.85], [-9.99, -2.0, 8.35], [-9.99, 1.99, 8.35], [-5.99, 3.99, 9.78], [-10.0, 3.99, 9.79], [-7.99, 0.0, 11.2], [-7.99, 4.0, 11.2], [-7.99, -2.0, 12.62], [-7.99, 2.0, 12.62], [-9.99, -2.0, 14.03], [-9.99, 2.0, 14.03], [-5.99, 4.0, 15.45], [-9.99, 4.0, 15.45], [-7.99, 0.0, 16.87], [-7.99, 4.0, 16.87], [-7.99, -2.0, 18.29], [-7.99, 2.0, 18.29], [-9.99, -2.0, 19.71], [-9.99, 2.0, 19.71], [-5.99, 4.0, 21.12], [-9.99, 4.0, 21.12], [-7.99, -0.04, 22.57], [-8.01, 4.0, 22.56], [-8.04, -2.03, 24.04], [-7.98, 1.99, 23.96], [-10.05, -1.99, 25.51], [-9.91, 1.94, 25.46], [-5.06, 4.03, 26.74], [-10.06, 3.95, 26.93], [-7.62, 3.97, 27.26], [-0.0, 7.99, 6.8], [-11.99, 1.71, 6.86], [-0.0, 2.28, 6.85], [-2.0, 5.99, 8.35], [-2.0, 1.99, 8.35], [-9.98, -0.0, 9.78], [-2.0, 3.99, 9.79], [0.0, 0.0, 11.2], [0.0, 4.0, 11.2], [0.0, 5.99, 12.62], [0.0, 2.0, 12.62], [-2.0, 5.99, 14.03], [-2.0, 2.0, 14.03], [-9.99, 0.0, 15.45], [-2.0, 4.0, 15.45], [0.0, 0.0, 16.87], [0.0, 4.0, 16.87], [0.0, 5.99, 18.29], [0.0, 2.0, 18.29], [-2.0, 5.99, 19.71], [-2.0, 2.0, 19.71], [-9.99, 0.0, 21.12], [-2.0, 4.0, 21.12], [-11.97, -3.99, 22.53], [-11.97, 0.03, 22.52], [-11.94, 2.01, 23.98], [-11.9, -1.96, 23.91], [-2.09, 6.07, 25.23], [-1.9, 2.12, 25.24], [-10.06, -0.05, 27.03], [-2.14, 4.06, 26.74], [-0.12, 5.67, 27.11], [-4.0, 4.0, 6.8], [-4.0, 1.71, 6.86], [-4.0, 6.28, 6.85], [-6.0, 2.0, 8.35], [-5.99, 5.99, 8.35], [-1.99, -0.0, 9.78], [-6.0, -0.0, 9.79], [-4.0, 4.0, 11.2], [-4.0, 0.0, 11.2], [-4.0, 2.0, 12.62], [-4.0, 5.99, 12.62], [-5.99, 2.0, 14.03], [-5.99, 5.99, 14.03], [-2.0, 0.0, 15.45], [-5.99, 0.0, 15.45], [-4.0, 4.0, 16.87], [-4.0, 0.0, 16.87], [-4.0, 2.0, 18.29], [-4.0, 5.99, 18.29], [-5.99, 2.0, 19.71], [-5.99, 5.99, 19.71], [-2.0, 0.0, 21.12], [-5.99, 0.0, 21.12], [-4.01, 3.97, 22.53], [-4.0, 0.03, 22.51], [-4.01, 1.98, 23.97], [-4.08, 6.01, 23.88], [-6.02, 2.02, 25.43], [-6.01, 5.94, 25.41], [-1.88, 0.1, 26.6], [-6.3, -0.09, 26.84], [-4.07, 0.71, 27.56], [-0.9, -0.26, 41.25], [-5.3, -0.27, 40.8], [-3.77, 5.73, 40.82], [-1.47, 5.73, 39.59], [-5.17, -0.26, 38.35], [-3.54, 5.73, 38.18], [-1.87, -0.27, 38.0], [-5.61, 5.73, 36.75], [-3.33, 5.73, 35.58], [-1.69, -0.27, 35.36], [-6.04, -0.27, 35.14], [-3.76, -0.27, 33.94], [-1.47, -0.27, 32.78], [-5.89, -0.28, 32.61], [-4.21, 5.73, 32.37], [-1.92, 5.66, 31.2], [-5.63, -0.38, 30.02], [-4.0, 5.68, 29.84], [-2.33, -0.34, 29.66], [-6.12, 5.71, 28.16], [-0.9, 3.73, 41.25], [-5.3, 3.73, 40.8], [-3.77, 1.73, 40.82], [-1.47, 1.73, 39.59], [-5.17, 3.73, 38.35], [-3.54, 1.73, 38.18], [-1.87, 3.73, 38.0], [-5.61, 1.73, 36.75], [-3.33, 1.73, 35.58], [-1.69, 3.73, 35.36], [-6.04, 3.73, 35.14], [-3.76, 3.73, 33.94], [-1.48, 3.69, 32.76], [-5.88, 3.76, 32.58], [-4.25, 1.73, 32.33], [-1.96, 1.68, 31.19], [-5.62, 3.74, 29.95], [-4.06, 1.65, 29.73], [-2.42, 3.66, 29.58], [-6.1, 2.18, 27.92], [-6.9, -2.26, 41.25], [-11.3, -2.26, 40.8], [-9.76, 3.73, 40.82], [-7.47, 3.73, 39.59], [-11.16, -2.26, 38.35], [-9.54, 3.73, 38.18], [-7.87, -2.26, 38.0], [-11.6, 3.73, 36.75], [-9.32, 3.73, 35.58], [-7.68, -2.26, 35.36], [-0.04, 1.73, 35.14], [-9.76, -2.26, 33.94], [-7.52, -2.23, 32.71], [-11.79, -2.26, 32.44], [-10.18, 3.73, 32.26], [-7.94, 3.78, 31.08], [-11.65, -2.26, 29.83], [-9.96, 3.76, 29.47], [-8.34, -2.19, 29.47], [-0.2, 7.73, 28.22], [-6.9, 1.73, 41.25], [-11.3, 1.73, 40.8], [-9.76, -0.27, 40.82], [-7.47, -0.27, 39.59], [-11.16, 1.73, 38.35], [-9.54, -0.26, 38.18], [-7.87, 1.73, 38.0], [-11.6, -0.27, 36.75], [-9.32, -0.27, 35.58], [-7.68, 1.73, 35.36], [-0.04, 5.73, 35.14], [-9.76, 1.73, 33.94], [-7.51, 1.76, 32.71], [-11.82, 1.74, 32.53], [-10.17, -0.26, 32.25], [-7.93, -0.19, 31.04], [-11.6, 1.75, 29.94], [-9.93, -0.18, 29.42], [-8.25, 1.8, 29.4], [-0.22, 3.68, 28.29]], "largest_force_eV_per_A": 0.015}, "notes_on_the_results": {"known_limit": "Against measurements of liquid metals on crystals with a gap, this method's works of separation did worse than predicting no change. They are those of ideal, clean faces, and can be many times the measured ones, above all on diamond, SiC and nitrides. ", "warnings": ["AlGaAs₂'s bare levels, and so the dipole, are those of its partly filled plane, and may be far from a real surface's. So may the line-up, where the crystals hardly bond.", "The joined cell has rearranged, moving an atom of Ga in AlGaAs₂ by 2.0 Å, and another search could end elsewhere.", "Alone, the slab of AlGaAs₂ has rearranged, moving an atom of Ga by 1.2 Å. Its bare levels are that slab's, and the work is measured against it."]}, "run_times": ["structure search with the learned potential PET-MAD and D3 (176 atoms): 417 s on 16 vCPUs (AMD EPYC).", "r²SCAN+rVV10 potentials and edges of a bulk crystal in our DFT code (4 atoms): 7 s on 16 vCPUs (Intel Xeon).", "HSE06 band edges of a bulk crystal in our DFT code (4 atoms): 9 s on 16 vCPUs (AMD EPYC).", "r²SCAN+rVV10 relaxation of a slab in our DFT code, 5 runs (80 to 176 atoms): 70 to 568 s each on 16 vCPUs (AMD EPYC).", "r²SCAN+rVV10 single point of a slab in our DFT code, 2 runs (176 atoms): 360 to 380 s each on 60 vCPUs (AMD EPYC).", "r²SCAN+rVV10 single point of a slab in our DFT code, 3 runs (80 to 96 atoms): 91 to 226 s each on 16 vCPUs (AMD EPYC, Intel Xeon)."]}